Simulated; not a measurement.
{"series": "Wet etching of SiF₃–NHSiH₃ by water", "what_changes": "the number of explicit waters", "about": "These values are gathered from the members' own records, and the series may have further members that aren't given here. A pair of members is compared in the methods that have both. The methods disagree on it if two put it in opposite orders, each by more than any stated margin, and it's otherwise too close to tell if one is within that margin. Signs are counted likewise. A percentage is null where the mean size is within the margin. Agreement between methods doesn't show that they're right.", "quantities": [{"quantity": "the free-energy barrier at 25 °C, in kJ/mol, as the largest rise from the separate reactants, their complex or an intermediate", "methods_and_checks": ["Each cluster is a free molecule, whose name gives the bond that breaks after a dash, or as atoms 1 and 2 of its SMILES, and one step's rate isn't a film's etch rate. The functionals' values are def2-TZVPD single points by PySCF 2.15.1, in SMD water unless another continuum is named, on B3LYP-D4's structures, which a learned potential proposed, and with B3LYP-D4's vibrations. Any CCSD(T) is Psi4 1.11's DLPNO, with MP2's correction to the basis limit and ωB97M-V's solvation. The separate reactants are the cluster alone, and the etchant with its waters, each at 1 mol/L but for water, which is pure. Every method's barrier is along the path whose top is the lowest found by ωB97M-V, though it may start from a minimum beside that path, and every method's highest free energy is on that same path, which needn't be the lowest by the other methods. These calculations missed their check against measurements. ωB97M-V's barriers are 13 kJ/mol (17%) off on average for molecules in water, and order 49 of 53 clearly different pairs rightly, but its differences are about as far off as the measured ones are large. Against films' etch rates it's 27 kJ/mol (30%) off for Si, Ge and their compounds, and 44 (54%) too low for metals' oxides. It orders only 24 of 35 clear pairs of films rightly, and wrongly makes nitride faster than silica in dilute HF, and Ge slower than Si in H₂O₂."], "members": [{"member": "no further water molecules", "note": "Associative.", "ωB97M-V": 105.2, "PBE0-D3(BJ)": 98.0, "r²SCAN-D4": 93.0, "LC-ωPBE-D3(BJ)": 101.5, "CCSD(T)": 116.0, "ωB97M-V in C-PCM": 103.8}, {"member": "1 further water molecule", "note": "Associative.", "ωB97M-V": 56.9, "PBE0-D3(BJ)": 55.7, "r²SCAN-D4": 47.9, "LC-ωPBE-D3(BJ)": 55.6, "CCSD(T)": 69.8, "ωB97M-V in C-PCM": 67.4}, {"member": "2 further water molecules", "note": "Associative.", "ωB97M-V": 41.0, "LC-ωPBE-D3(BJ)": 44.5, "CCSD(T)": 53.7, "ωB97M-V in C-PCM": 47.8}, {"member": "3 further water molecules", "note": "Associative.", "ωB97M-V": 25.3, "PBE0-D3(BJ)": 29.3, "r²SCAN-D4": 23.8, "LC-ωPBE-D3(BJ)": 29.0, "CCSD(T)": 30.8, "ωB97M-V in C-PCM": 31.2}, {"member": "4 further water molecules", "note": "Associative. Its record lists a doubt.", "ωB97M-V": 23.1, "PBE0-D3(BJ)": 27.1, "r²SCAN-D4": 20.7, "LC-ωPBE-D3(BJ)": 26.7, "CCSD(T)": 30.5, "ωB97M-V in C-PCM": 31.0}, {"member": "6 further water molecules", "note": "Associative. Its record lists a doubt.", "ωB97M-V": 25.8, "PBE0-D3(BJ)": 25.6, "r²SCAN-D4": 24.2, "LC-ωPBE-D3(BJ)": 26.8, "ωB97M-V in C-PCM": 31.9}]}, {"quantity": "the path's highest free energy above the separate reactants at 25 °C, in kJ/mol", "methods_and_checks": ["Each cluster is a free molecule, whose name gives the bond that breaks after a dash, or as atoms 1 and 2 of its SMILES, and one step's rate isn't a film's etch rate. The functionals' values are def2-TZVPD single points by PySCF 2.15.1, in SMD water unless another continuum is named, on B3LYP-D4's structures, which a learned potential proposed, and with B3LYP-D4's vibrations. Any CCSD(T) is Psi4 1.11's DLPNO, with MP2's correction to the basis limit and ωB97M-V's solvation. The separate reactants are the cluster alone, and the etchant with its waters, each at 1 mol/L but for water, which is pure. Every method's barrier is along the path whose top is the lowest found by ωB97M-V, though it may start from a minimum beside that path, and every method's highest free energy is on that same path, which needn't be the lowest by the other methods. These calculations missed their check against measurements. ωB97M-V's barriers are 13 kJ/mol (17%) off on average for molecules in water, and order 49 of 53 clearly different pairs rightly, but its differences are about as far off as the measured ones are large. Against films' etch rates it's 27 kJ/mol (30%) off for Si, Ge and their compounds, and 44 (54%) too low for metals' oxides. It orders only 24 of 35 clear pairs of films rightly, and wrongly makes nitride faster than silica in dilute HF, and Ge slower than Si in H₂O₂."], "members": [{"member": "no further water molecules", "ωB97M-V": 105.2, "PBE0-D3(BJ)": 98.0, "r²SCAN-D4": 93.0, "LC-ωPBE-D3(BJ)": 101.5, "CCSD(T)": 116.0, "ωB97M-V in C-PCM": 103.8}, {"member": "1 further water molecule", "ωB97M-V": 56.9, "PBE0-D3(BJ)": 55.7, "r²SCAN-D4": 47.9, "LC-ωPBE-D3(BJ)": 55.6, "CCSD(T)": 69.8, "ωB97M-V in C-PCM": 67.4}, {"member": "2 further water molecules", "ωB97M-V": 41.0, "LC-ωPBE-D3(BJ)": 44.5, "CCSD(T)": 53.7, "ωB97M-V in C-PCM": 47.8}, {"member": "3 further water molecules", "ωB97M-V": 25.3, "PBE0-D3(BJ)": 29.3, "r²SCAN-D4": 23.8, "LC-ωPBE-D3(BJ)": 29.0, "CCSD(T)": 30.8, "ωB97M-V in C-PCM": 31.2}, {"member": "4 further water molecules", "ωB97M-V": 23.1, "PBE0-D3(BJ)": 27.1, "r²SCAN-D4": 20.7, "LC-ωPBE-D3(BJ)": 26.7, "CCSD(T)": 30.5, "ωB97M-V in C-PCM": 31.0}, {"member": "6 further water molecules", "ωB97M-V": 25.8, "PBE0-D3(BJ)": 25.6, "r²SCAN-D4": 24.2, "LC-ωPBE-D3(BJ)": 26.8, "ωB97M-V in C-PCM": 31.9}]}]}